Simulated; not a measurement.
{"formula": "Sr3Te2O9", "space_group": "P6_3/mmc", "property": "Bader charges", "method": {"name": "r²SCAN, with Bader's analysis of the density", "program": "our DFT code", "known_error": "In our tests on over 100 crystals, our DFT code's and VASP's mean charges of an element differed by 0.01 e in the median, and by about 0.3 e at most, in perchlorates, where our DFT code's match a calculation with all the electrons."}, "notes": ["A Bader charge is not an oxidation state: in a salt it's usually smaller, and in an alloy it also counts how the atoms share the space.", "Our own script averages the atoms' charges, and gives any maximum of the density on a bond between two like atoms of a non-metal or metalloid to those atoms.", "The values leave out spin–orbit coupling.", "The remaining notes are on the crystal's structure and ground state.", "The gap in r²SCAN is typically 20 to 30% too narrow, by our tests."], "values": {"mean_charges_e": {"Sr": 1.68, "Te": 3.33, "O": -1.3}, "mean_basin_volumes_Å3": {"Sr": 16.9, "Te": 8.8, "O": 13.9}}, "structure": {"cell": {"a": 5.661, "c": 13.97}, "sites": [["Sr", "2c", "1/3", "2/3", 0.25], ["Sr", "4f", "1/3", "2/3", 0.5551], ["Te", "4e", 0, 0, 0.1477], ["O", "6h", 0.8519, 0.7038, 0.25], ["O", "12k", 0.1698, 0.3396, 0.089]], "relaxed_in": "r²SCAN", "starting_structure": "a guess, made by putting other elements into another crystal's structure, and relaxing or resizing it with learned potentials"}, "ground_state": {"method": "r²SCAN", "program": "our DFT code", "energy_above_hull_meV_per_atom": 62, "magnetic_order": "none"}, "run_times": {"this_property": ["Our DFT code, r²SCAN single point with Bader charges (28 atoms, 147 k-points): 36 s on 4 vCPUs (AMD EPYC)."]}}